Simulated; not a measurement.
{"formula": "Rb2TlBi", "space_group": "P2_1/m", "property": "band gap", "method": {"name": "HSE06, without phonons or spin–orbit coupling, but for the values that name the coupling", "program": "dft", "known_error": "In our tests on 56 compounds of Tl, Pb or Bi, HSE06 without spin–orbit coupling missed the measured gap by 0.5 eV on average, and was usually too wide."}, "notes": ["HSE06's band edges were sought on its k-mesh, at points where the ground state's bands lie at or near their edges, and where its own levels pointed to a narrower gap. So a place that symmetry doesn't fix is usually taken from those bands, and is only rough.", "The change that spin–orbit coupling makes to the gap is from HSE06 made self-consistent with it.", "The gap with the coupling is the one to compare with measurement.", "In our tests on 16 gaps under 4 eV, HSE06 with the coupling was 0.2 eV narrower than measured on average, and it can be 1 eV narrower in an ionic crystal.", "Coordinates of k are in the reciprocal axes of the conventional cell.", "The remaining notes are on the crystal's structure and ground state.", "The ground state's two gaps alone don't show whether spin–orbit coupling has inverted the bands."], "caution": "Some of these results are doubtful; see the notes after them.", "values": {"band_gap_eV": 0.57, "gap_type": "indirect", "valence_top_at": "near k = (0.32, 0.04, −0.03)", "conduction_bottom_at": "zone-boundary point k = (0.5, 0, −0.5)", "least_direct_gap_eV": 0.63, "least_direct_gap_at": "zone-boundary point k = (0.5, 0, −0.5)", "band_gap_with_spin_orbit_eV": 0.24, "gap_type_with_spin_orbit": "direct, or nearly so", "least_direct_gap_with_spin_orbit_eV": 0.24}, "structure": {"cell": {"a": 7.432, "b": 4.839, "c": 10.586, "beta": 109.92}, "sites": [["Rb", "2e", 0.2158, 0.25, 0.428], ["Rb", "2e", 0.7266, 0.25, 0.9256], ["Tl", "2e", 0.6442, 0.25, 0.2837], ["Bi", "2e", 0.1494, 0.25, 0.7839]], "relaxed_in": "r²SCAN+rVV10", "starting_structure": "a guess, made by putting other elements into another crystal's structure, and relaxing or resizing it with learned potentials"}, "ground_state": {"method": "r²SCAN+rVV10", "program": "dft", "energy_above_hull_meV_per_atom": 0, "band_gap_eV": 0.46, "band_gap_with_spin_orbit_eV": 0.19, "magnetic_order": "none"}, "notes_on_the_results": {"notes": ["At their nearest, the two edges' k-points lie 0.29 Å⁻¹ apart.", "In so narrow a gap the coupling may have inverted the bands, which this calculation doesn't check."]}, "run_times": {"this_property": ["HSE06 single point with band energies, 3 runs (8 atoms, bands at 9 k-points): from 9 s (12 k-points) to 29 s (50 k-points) on 16 vCPUs, summing to 51 s.", "HSE06+SOC single point with band energies, 3 runs (8 atoms, 30 k-points): from 47 s (bands at 7 k-points) to 1.8 min (bands at 2 k-points) on 32 vCPUs (AMD EPYC), summing to 4.0 min.", "Together these used 2.3 vCPU-hours."]}}